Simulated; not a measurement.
{"title": "Ordered monolayers of R–SH (R = octadecyl) on bare tetragonal SrTiO₃(001), TiO₂-ended", "method": "Plane-wave PAW DFT in VASP 6.6.1, at 0 K with no vibrations. rev-vdW-DF2 relaxed the structures, and r²SCAN+rVV10, optB88-vdW and BEEF-vdW are single points on those. The three vdW-DFs use VASP's recommended PAW datasets at 500 eV, and r²SCAN+rVV10 harder ones at 600 eV. The single points have real-space projectors, a dipole correction and on a metal a finer mesh of k-points than the relaxations. Smearing is Gaussian, of 0.15 eV on a metal and otherwise 0.03, and energies are extrapolated to none. At each density, rigid molecules with extended chains were packed from random starts, the learned potential PET-MAD-S with D3 relaxed and varied the best of those, and DFT relaxed the lowest few. The free molecule is the lowest of up to four conformers, with its chain extended. A second search on the potential began from the lowest arrangements of the heads and their protons that it had found with ethyl tails.", "known_errors": "This kind of calculation missed our marks against measured monolayers, each of which was compared at its measured density, or else at the one with the lowest energy per molecule. For 33 layers the change of work function was off by 0.5 to 0.6 eV (69 to 87%, by the functional), mostly too negative, which is about as poor as guessing one value. Only 8 of those were measured from a clean face, and there rev-vdW-DF2 was off by 0.4 eV (56%). The tilts of 22 were off by 23° (109%), mostly too large. The thicknesses of 13 were off by 18%, and the densities of 18 by 19%, both mostly too small. The energies are unchecked. A second, harder search of 55 random layers found a packing over 0.1 eV lower for 3 of them, by up to 0.3 eV (16%). It moved their changes of work function, which depend strongly on the packing, by about 0.14 eV (12%) on average, and by up to 1.6 eV. Finer k-points moved 16 layers' energies by at most 0.02 eV (0.3% on average). The layer is a perfect crystal with at most three molecules in its cell, on a flat face. So small a cell can space the heads unevenly, which overstates a layer's crowding. A real layer has disordered chains, domains and pinholes, and may rebuild the face, as thiolates do on Cu, Ag and Au by binding adatoms. The search started from the stated form of the head, with acidic protons free to move, so another form may be lower. No barrier to forming the layer, or to its falling apart, was calculated. The energies leave out the entropy that a gas loses on binding, and any solvent, so they don't by themselves say which density forms. ", "face": {"name": "bare tetragonal SrTiO₃(001), TiO₂-ended", "made": "The slab was cut from the bulk crystal, with 5 planes, of which the lowest 2 are held. Its back is bare and relaxed. It keeps the lattice constants of r²SCAN+rVV10, and was relaxed again in each layer's own cell.", "caveat": "This slab is the plain cut of the crystal's low-temperature form, and leaves out any reconstruction of the real face."}, "molecule": {"formula": "C₁₈H₃₈S", "smiles": "SCCCCCCCCCCCCCCCCCC", "R": "octadecyl"}, "equation": "R–SH → RS* + H*", "notation": "* marks what is on the face, and a negative energy is downhill from the clean face and the gas. The H* is on one of the face's anions. A tilt is from the face's normal, and the thickness runs from the clean face's highest atom to each molecule's highest, both other than H, and is averaged over the cell's molecules. The change of work function is that of the vacuum level over the face, against that under the slab. It leaves out band bending.", "layers": [{"molecules_per_nm²": 4.95, "area_per_molecule_Å²": 20.2, "molecules_in_the_cell": 3, "k_points": "3×2", "energy_of_the_equation_per_molecule_eV": {"rev-vdW-DF2": -2.54, "r²SCAN+rVV10": -2.7, "optB88-vdW": -3.24, "BEEF-vdW": -1.92}, "energy_per_area_in_rev-vdW-DF2_eV_per_nm²": -12.6, "change_of_work_function_eV": {"rev-vdW-DF2": -0.28, "r²SCAN+rVV10": -0.15, "optB88-vdW": -0.28, "BEEF-vdW": -0.22}, "tilt_of_each_tail_degrees": [31, 31, 31], "thickness_Å": 22.1, "gauche_bonds_within_the_cell's_tails": 0, "each_molecule's_bonds_to_the_face_Å": ["S–Ti 2.60", "S–Ti 2.42", "S–Ti 2.37"], "packings_relaxed_with_the_potential": 476, "DFT's_other_packings_above_it_eV_per_molecule": [0.02, 0.09], "notes_on_the_results": {"doubts": ["Protons moved as it relaxed. In each cell the molecules have given 2 to the face, where by the equation they give 3. The values are of the relaxed structure."]}}, {"molecules_per_nm²": 3.3, "area_per_molecule_Å²": 30.3, "molecules_in_the_cell": 1, "k_points": "3×3", "energy_of_the_equation_per_molecule_eV": {"rev-vdW-DF2": -2.5, "r²SCAN+rVV10": -2.69, "optB88-vdW": -3.19, "BEEF-vdW": -1.88}, "energy_per_area_in_rev-vdW-DF2_eV_per_nm²": -8.3, "change_of_work_function_eV": {"rev-vdW-DF2": 0.17, "r²SCAN+rVV10": 0.32, "optB88-vdW": 0.17, "BEEF-vdW": 0.23}, "tilt_of_each_tail_degrees": [54], "thickness_Å": 15.2, "gauche_bonds_within_the_cell's_tails": 0, "each_molecule's_bonds_to_the_face_Å": ["S–Ti 2.36"], "packings_relaxed_with_the_potential": 203, "DFT's_other_packings_above_it_eV_per_molecule": [0.06, 0.06]}], "between_the_densities": {"molecules_per_nm²_with_the_lowest_energy_per_molecule": {"rev-vdW-DF2": 4.95, "r²SCAN+rVV10": 4.95, "optB88-vdW": 4.95, "BEEF-vdW": 4.95}, "one_density_is_within_0.05_eV_of_the_lowest_in_every_method": true, "energy_of_each_added_molecule_eV": {"from 3.30 to 4.95 per nm²": {"rev-vdW-DF2": -2.6, "r²SCAN+rVV10": -2.7, "optB88-vdW": -3.3, "BEEF-vdW": -2.0}}, "note": "An added molecule's energy is a small difference between two layers, which magnifies their errors several times."}, "structure_of_one_layer": {"molecules_per_nm²": 4.95, "cell_Å": [[5.502, 0.0, 0.0], [0.0, 11.005, 0.0], [0.0, 0.0, 54.0]], "atoms_Å": ["Ti 2.75 2.67 1.09 held", "Ti 5.50 10.92 1.09 held", "O 1.37 1.44 1.02 held", "O 4.13 4.18 1.00 held", "O 4.11 1.43 1.01 held", "O 1.38 4.19 1.01 held", "Sr 5.50 2.71 2.84 held", "Sr 2.74 10.96 2.84 held", "O 2.76 2.79 2.94 held", "O 5.49 0.02 2.94 held", "Ti 5.49 10.96 4.97", "Ti 2.74 2.73 4.86", "O 3.98 4.25 4.95", "O 1.49 1.28 4.91", "O 1.25 4.00 4.86", "O 4.23 1.52 4.93", "Sr 2.74 10.97 6.85", "Sr 5.51 2.72 6.79", "O 0.02 0.05 6.91", "O 2.65 2.79 6.92", "Ti 2.92 2.74 8.72", "Ti 5.40 10.86 8.98", "O 1.12 1.79 9.00", "O 4.35 3.94 8.76", "O 3.93 1.25 8.81", "O 1.72 4.40 9.24", "Ti 2.75 8.17 1.09 held", "Ti 5.50 5.42 1.09 held", "O 1.37 6.94 1.02 held", "O 4.13 9.68 1.00 held", "O 4.11 6.93 1.01 held", "O 1.38 9.69 1.01 held", "Sr 5.50 8.21 2.84 held", "Sr 2.74 5.46 2.84 held", "O 2.76 8.29 2.94 held", "O 5.49 5.52 2.94 held", "Ti 5.48 5.47 4.99", "Ti 2.73 8.22 4.92", "O 4.00 9.77 4.92", "O 1.51 6.77 4.92", "O 1.25 9.52 4.92", "O 4.26 7.01 4.94", "Sr 2.70 5.53 6.88", "Sr 5.44 8.25 6.91", "O 0.08 5.41 6.88", "O 2.78 8.31 6.87", "Ti 2.58 8.27 8.81", "Ti 5.35 5.61 8.99", "O 1.25 7.00 8.71", "O 4.21 9.53 8.93", "O 4.00 6.79 8.74", "O 1.48 9.78 8.74", "S 2.24 7.88 11.35", "C 3.63 8.65 12.24", "C 3.71 8.22 13.70", "C 4.89 8.91 14.38", "C 5.00 8.60 15.87", "C 6.10 9.41 16.55", "C 6.23 9.14 18.04", "C 7.31 9.97 18.71", "C 7.44 9.70 20.21", "C 8.53 10.53 20.89", "C 8.65 10.25 22.38", "C 9.73 11.08 23.07", "C 9.85 10.79 24.56", "C 10.94 11.62 25.25", "C 11.06 11.33 26.75", "C 12.14 12.16 27.43", "C 12.28 11.89 28.93", "C 13.38 12.72 29.58", "C 13.54 12.46 31.08", "H 4.53 8.35 11.69", "H 3.54 9.74 12.15", "H 3.82 7.12 13.75", "H 2.77 8.47 14.22", "H 4.80 10.00 14.25", "H 5.83 8.62 13.87", "H 5.19 7.51 16.02", "H 4.04 8.81 16.37", "H 7.07 9.20 16.06", "H 5.91 10.49 16.38", "H 5.26 9.33 18.54", "H 6.44 8.06 18.21", "H 7.10 11.05 18.55", "H 8.29 9.78 18.22", "H 6.47 9.90 20.70", "H 7.65 8.63 20.37", "H 8.32 11.61 20.73", "H 9.50 10.34 20.39", "H 7.67 10.45 22.87", "H 8.85 9.17 22.54", "H 10.71 10.88 22.58", "H 9.53 12.15 22.91", "H 8.88 10.98 25.05", "H 10.06 9.71 24.71", "H 10.73 12.69 25.10", "H 11.91 11.42 24.76", "H 11.26 10.25 26.90", "H 10.08 11.52 27.24", "H 13.11 11.96 26.94", "H 11.94 13.23 27.27", "H 11.31 12.10 29.43", "H 12.48 10.81 29.10", "H 13.18 13.79 29.41", "H 14.34 12.51 29.07", "H 14.33 13.08 31.52", "H 13.79 11.41 31.27", "H 12.60 12.68 31.62", "S 0.22 11.00 11.38", "C 1.74 11.88 11.92", "C 1.90 11.68 13.43", "C 3.04 12.50 14.06", "C 3.14 12.25 15.57", "C 4.22 13.06 16.27", "C 4.31 12.79 17.78", "C 5.39 13.61 18.48", "C 5.50 13.33 19.98", "C 6.59 14.16 20.67", "C 6.71 13.88 22.17", "C 7.79 14.71 22.86", "C 7.92 14.43 24.36", "C 9.00 15.26 25.05", "C 9.12 14.97 26.55", "C 10.21 15.80 27.24", "C 10.34 15.53 28.74", "C 11.43 16.35 29.41", "C 11.56 16.07 30.91", "H 2.60 11.50 11.35", "H 1.63 12.95 11.68", "H 2.06 10.61 13.64", "H 0.95 11.95 13.92", "H 2.87 13.58 13.87", "H 3.99 12.24 13.56", "H 3.31 11.17 15.75", "H 2.15 12.47 16.03", "H 5.20 12.85 15.81", "H 4.04 14.14 16.11", "H 3.33 13.00 18.25", "H 4.50 11.71 17.95", "H 5.20 14.69 18.32", "H 6.37 13.41 18.00", "H 4.53 13.53 20.46", "H 5.70 12.26 20.14", "H 6.38 15.24 20.52", "H 7.56 13.97 20.19", "H 5.73 14.08 22.66", "H 6.91 12.80 22.33", "H 8.77 14.52 22.37", "H 7.59 15.79 22.71", "H 6.94 14.62 24.85", "H 8.12 13.35 24.52", "H 8.79 16.33 24.90", "H 9.98 15.07 24.56", "H 9.33 13.90 26.71", "H 8.15 15.16 27.04", "H 11.18 15.61 26.75", "H 10.01 16.88 27.08", "H 9.37 15.74 29.24", "H 10.53 14.45 28.90", "H 11.23 17.43 29.25", "H 12.40 16.15 28.91", "H 12.35 16.69 31.37", "H 11.80 15.02 31.09", "H 10.62 16.29 31.43", "S 4.95 5.65 11.32", "C 5.69 4.14 12.03", "C 5.69 4.15 13.56", "C 6.70 5.12 14.18", "C 6.82 4.91 15.69", "C 7.88 5.77 16.37", "C 8.01 5.49 17.87", "C 9.09 6.31 18.56", "C 9.21 6.02 20.06", "C 10.30 6.84 20.76", "C 10.42 6.55 22.25", "C 11.50 7.38 22.95", "C 11.62 7.09 24.44", "C 12.70 7.92 25.14", "C 12.83 7.64 26.63", "C 13.90 8.47 27.32", "C 14.03 8.20 28.82", "C 15.12 9.04 29.49", "C 15.26 8.76 30.99", "H 5.11 3.27 11.66", "H 6.72 4.04 11.66", "H 5.92 3.12 13.90", "H 4.67 4.37 13.93", "H 6.41 6.16 13.95", "H 7.69 4.96 13.71", "H 7.04 3.85 15.89", "H 5.84 5.10 16.17", "H 8.86 5.60 15.88", "H 7.65 6.85 16.21", "H 7.04 5.67 18.36", "H 8.23 4.41 18.01", "H 8.88 7.39 18.42", "H 10.07 6.13 18.07", "H 8.24 6.20 20.55", "H 9.42 4.94 20.20", "H 10.09 7.92 20.61", "H 11.27 6.66 20.27", "H 9.44 6.74 22.74", "H 10.63 5.47 22.40", "H 12.48 7.19 22.46", "H 11.29 8.46 22.79", "H 10.65 7.28 24.93", "H 11.83 6.01 24.60", "H 12.49 9.00 24.98", "H 13.68 7.74 24.64", "H 13.04 6.56 26.78", "H 11.85 7.82 27.12", "H 14.88 8.28 26.83", "H 13.70 9.55 27.16", "H 13.06 8.40 29.32", "H 14.24 7.12 28.99", "H 14.91 10.11 29.32", "H 16.09 8.84 28.99", "H 16.05 9.38 31.44", "H 15.52 7.71 31.17", "H 14.32 8.97 31.52", "H 0.54 2.35 9.55", "H 1.35 -2.06 11.44", "H 2.29 5.03 9.73"]}, "run_times": ["rev-vdW-DF2 relaxation of a molecule in VASP, with the learned potential PET-MAD-S choosing the steps, 2 runs (57 atoms): 484 to 577 s each on 32 vCPUs (AMD EPYC).", "single points of a molecule in VASP, in rev-vdW-DF2, optB88-vdW, BEEF-vdW (57 atoms): 556 s on 32 vCPUs (AMD EPYC).", "single points of a molecule in VASP, in r²SCAN+rVV10 (57 atoms): 564 s on 32 vCPUs (AMD EPYC).", "search over packings with the learned potential PET-MAD-S and D3, 6 runs (79 to 223 atoms): 596 to 2,862 s each on 32 vCPUs (Intel Xeon).", "rev-vdW-DF2 relaxation in VASP, with the learned potential PET-MAD-S choosing the steps, 8 runs (52 to 223 atoms): 556 to 2,718 s each on 32 vCPUs (AMD EPYC, Intel Xeon).", "single points in VASP, in rev-vdW-DF2, optB88-vdW, BEEF-vdW, 3 runs (52 to 223 atoms): 507 to 1,522 s each on 32 vCPUs (AMD EPYC, Intel Xeon).", "single points in VASP, in r²SCAN+rVV10, 4 runs (26 to 223 atoms): 527 to 3,036 s each on 32 vCPUs (AMD EPYC).", "single points in VASP, in rev-vdW-DF2, with spin, 2 runs (83 to 223 atoms): 436 to 1,803 s each on 32 vCPUs (AMD EPYC, Intel Xeon).", "search over packings with the learned potential PET-MAD-S and D3, 6 runs (35 to 83 atoms): 119 to 439 s each on 16 vCPUs (AMD EPYC, Intel Xeon).", "rev-vdW-DF2 relaxation in VASP, with the learned potential PET-MAD-S choosing the steps, 2 runs (26 atoms): 502 to 804 s each on 16 vCPUs (AMD EPYC).", "single points in VASP, in rev-vdW-DF2, optB88-vdW, BEEF-vdW (26 atoms): 754 s on 16 vCPUs (AMD EPYC)."]}